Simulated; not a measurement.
{"formula": "BaPd2Ga2", "space_group": "P2_1/c", "property": "Bader charges", "method": {"name": "r²SCAN, with Bader's analysis of the density", "program": "our DFT code", "known_error": "In our tests on over 100 crystals, our DFT code's and VASP's mean charges of an element differed by 0.01 e in the median, and by about 0.3 e at most, in perchlorates, where our DFT code's match a calculation with all the electrons."}, "notes": ["A Bader charge is not an oxidation state: in a salt it's usually smaller, and in an alloy it also counts how the atoms share the space.", "Our own script averages the atoms' charges, and gives any maximum of the density on a bond between two like atoms of a non-metal or metalloid to those atoms.", "Electrons between the atoms, as in an electride, count as an atom's unless the density has a maximum there."], "structure": {"cell": {"a": 8.492, "b": 6.717, "c": 8.065, "beta": 94.04}, "sites": [["Ba", "4e", 0.234, 0.1079, -0.0046], ["Pd", "4e", 0.149, 0.6724, 0.1731], ["Pd", "4e", 0.3697, 0.5952, 0.8957], ["Ga", "4e", 0.0725, 0.5717, 0.8715], ["Ga", "4e", 0.4449, 0.6579, 0.1924]], "relaxed_in": "r²SCAN", "starting_structure": "a guess, made by putting other elements into another crystal's structure, and relaxing or resizing it with learned potentials"}, "values": {"mean_charges_e": {"Ba": 1.32, "Pd": -0.82, "Ga": 0.16}, "mean_basin_volumes_Å3": {"Ba": 28.1, "Pd": 23.7, "Ga": 19.6}}, "ground_state": {"method": "r²SCAN", "program": "our DFT code", "energy_above_hull_meV_per_atom": 0, "magnetic_order": "none"}, "run_times": {"this_property": ["Our DFT code, r²SCAN single point with Bader charges (20 atoms, 192 k-points): 49 s on 16 vCPUs (Intel Xeon)."]}}